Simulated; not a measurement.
{"formula": "Y6CO3N2", "space_group": "C2/m", "property": "orbital make-up of the electronic states", "method": {"name": "r²SCAN, with Löwdin's projections of the states", "program": "our DFT code", "known_error": "In our tests on 61 crystals, our DFT code and VASP agreed within 0.05 eV on a centre and 1 point on a share nine times in ten, but another choice of orbitals often changes a share by 10 to 60% of itself, and typically moves a centre by 0.1 eV, or by 0.3 for an early metal's d and 0.7 for a metal's p."}, "notes": ["Our DFT code projects the states on free atoms' orbitals, made orthogonal by Löwdin's method, and our own script averages over energy, so counts and shares are approximate.", "A shell's centre is the mean energy of the middle 80% of its filled states, over all its element's atoms, and its marks are the means around their 10% and 90% points. Its count includes its share of the bonds, so a formally empty shell has one too.", "What a shell has below the lowest energy that is counted, as in the 2s bands of N, O and F, is left out, so its count can be short.", "Energies are from the Fermi level, and states are counted down to −12 eV. A shell may have gaps between its marks, so its centre is a mean and needn't be a level. Weight in a distant band can pull a mark far out, and the centre too.", "Densities of states are of both spins, and are converged to about 5%, except beside narrow peaks and in dips. Those at the Fermi level are averaged over about 0.1 eV, so beside a steep edge they take in its tail.", "The rest of the states lies in shells that aren't named, such as most elements' outer s, or in no orbital, as between the atoms. Most metals' empty p shells aren't projected on, so their neighbours' counts and shares take in part of that weight.", "The d shell of Y is wide enough to take in part of the neighbours' states, so its weight in the filled states and at the Fermi level can be too high."], "values": {"filled_shells": {"Y 4d": {"electrons_per_atom": 1.6, "centre_eV": -3.88, "lower_mark_eV": -7.0, "upper_mark_eV": -0.6}, "C 2p": {"electrons_per_atom": 3.4, "centre_eV": -2.45, "lower_mark_eV": -3.1, "upper_mark_eV": -2.3}, "O 2p": {"electrons_per_atom": 4.9, "centre_eV": -6.04, "lower_mark_eV": -6.6, "upper_mark_eV": -5.0}, "N 2p": {"electrons_per_atom": 4.1, "centre_eV": -3.93, "lower_mark_eV": -4.6, "upper_mark_eV": -3.4}}, "states_at_the_fermi_level_per_eV_per_atom": 0.19, "mean_states_per_eV_per_atom_in_ranges_from_the_fermi_level": {"−1.5 to 0 eV": 0.11, "−0.3 to 0 eV": 0.18, "0 to 0.3 eV": 0.23, "0 to 1.5 eV": 0.29}, "shares_at_the_fermi_level_percent": {"Y 4d": 86, "O 2p": 6, "N 2p": 4, "C 2p": 3, "the rest": 2}, "states_at_the_fermi_level_per_eV_per_atom_of_its_element": {"Y 4d": 0.33, "C 2p": 0.065, "O 2p": 0.042, "N 2p": 0.041}}, "structure": {"cell": {"a": 5.981, "b": 10.362, "c": 5.97, "beta": 109.49}, "sites": [["Y", "4i", 0.2531, 0, 0.7578], ["Y", "8j", 0.2473, 0.1669, 0.2414], ["C", "2a", 0, 0, 0], ["O", "2d", 0, 0.5, 0.5], ["O", "4h", 0, 0.166, 0.5], ["N", "4g", 0, 0.3333, 0]], "relaxed_in": "r²SCAN", "starting_structure": "a guess, made by putting other elements into another crystal's structure, and relaxing or resizing it with learned potentials"}, "ground_state": {"method": "r²SCAN", "program": "our DFT code", "energy_above_hull_meV_per_atom": 3, "magnetic_order": "none"}, "notes_on_the_results": {"notes": ["Within 1.5 eV of the Fermi level the density of states, per eV and atom and averaged over about 0.1 eV, is highest (0.39) at the upper end of that range. Within 1.5 eV of the Fermi level it is lowest (0.021) at the lower end of that range."]}, "run_times": {"this_property": ["Our DFT code, r²SCAN single point with density of states (12 atoms, 7×7×7 k-mesh, 2,028-point k-mesh for the density of states): 42 s on 16 vCPUs (AMD EPYC)."]}}